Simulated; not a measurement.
{"series": "Vacancies, alone or with a guest, diffusing along the coincidence interface of B20 CoSi(001) with two sheets of graphene", "what_changes": "the moving element", "about": "These values are gathered from the members' own records, and the series may have further members that aren't given here. A pair of members is compared in the methods that have both. The methods disagree on it if two put it in opposite orders, each by more than any stated margin, and it's otherwise too close to tell if one is within that margin. Signs are counted likewise. A percentage is null where the mean size is within the margin. Agreement between methods doesn't show that they're right.", "quantities": [{"quantity": "migration barrier in the easiest direction, in eV", "methods_and_checks": ["r²SCAN+rVV10 forms and saddles in the DFT code, from a learned potential's search, with the other methods as single points on those structures, scaled to their own lattices. They're at 0 K, with one defect in a small periodic cell. Each migration barrier counts from the lowest state in its own cell, so an interface that binds the mover can have a higher one than the crystal and still carry more. A migration barrier leaves out the cost of forming the defect. Antisites weren't sought beside a guest, while one of the host's own defects stands for any small group that was found with that atom less or more. Guests weren't tried inside the liner or cap. This sort missed its lab check, of activation energies along wires' interfaces. Differences between liners or caps were off by 0.39 eV, or 128% of their measured size. Real liners and caps are often amorphous, and ours are crystals."], "members": [{"member": "the Si vacancy", "note": "At the interface its lowest form is Co on Si and an empty site of Co, which in r²SCAN+rVV10 is 0.04 eV under the lowest listed one with no antisite. For the Si vacancy, at the interface: in r²SCAN+rVV10, the cell without the defect is magnetic, which may be an artefact. For the Si vacancy, at the interface: it probably lies lower just beyond the searched zone, so it may not stay at the interface. For the Si vacancy, at the interface: the final single point at its lowest form is magnetic, which lowers it by 1.06 eV in r²SCAN+rVV10, and it wasn't relaxed in that state. For the Si vacancy, at the interface: in RPBE+D4, the program warns that its dispersion energy at its highest point along [100] may not compare with other structures'. For the Si vacancy, at the interface: the final single point at its highest point along [100] is magnetic, which lowers it by 0.89 eV in r²SCAN+rVV10, and it wasn't relaxed in that state. r²SCAN gives CoSi moments here that are probably that functional's error, and which have moved its values at such interfaces by up to about 30%. So the other methods are the better guide.", "r²SCAN+rVV10": 1.11, "rev-vdW-DF2": 0.93, "RPBE+D4": 1.14}, {"member": "the Co vacancy", "note": "For the Co vacancy, at the interface: in r²SCAN+rVV10, the cell without the defect is magnetic, which may be an artefact. For the Co vacancy, at the interface: the final single point at its lowest form is magnetic, which lowers it by 0.63 eV in r²SCAN+rVV10, and it wasn't relaxed in that state. For the Co vacancy, at the interface: in RPBE+D4, the program warns that its dispersion energy at its highest point along [100] may not compare with other structures'. For the Co vacancy, at the interface: the final single point at its highest point along [100] is magnetic, which lowers it by 0.61 eV in r²SCAN+rVV10, and it wasn't relaxed in that state. r²SCAN gives CoSi moments here that are probably that functional's error, and which have moved its values at such interfaces by up to about 30%. So the other methods are the better guide.", "r²SCAN+rVV10": 1.88, "rev-vdW-DF2": 1.76, "RPBE+D4": 2.09}], "agreement": {"margin": 0.05, "all methods": {"on_each_member's_sign": {"agree": 2, "disagree": 0}, "on_each_pair's_order": {"agree": 1, "disagree": 0}}, "rev-vdW-DF2 against r²SCAN+rVV10": {"on_each_member's_sign": {"agree": 2, "disagree": 0}, "on_each_pair's_order": {"agree": 1, "disagree": 0}, "mean_difference": -0.15, "mean_absolute_difference_as_percent_of_the_mean_size": 10.0, "mean_absolute_difference_in_changes_between_members_as_percent_of_their_mean_size": 7.8}, "RPBE+D4 against r²SCAN+rVV10": {"on_each_member's_sign": {"agree": 2, "disagree": 0}, "on_each_pair's_order": {"agree": 1, "disagree": 0}, "mean_difference": 0.12, "mean_absolute_difference_as_percent_of_the_mean_size": 8.0, "mean_absolute_difference_in_changes_between_members_as_percent_of_their_mean_size": 23.4}}}, {"quantity": "segregation energy of the lowest state, in eV (negative where it's bound)", "methods_and_checks": ["r²SCAN+rVV10 forms and saddles in the DFT code, from a learned potential's search, with the other methods as single points on those structures, scaled to their own lattices. They're at 0 K, with one defect in a small periodic cell. Each migration barrier counts from the lowest state in its own cell, so an interface that binds the mover can have a higher one than the crystal and still carry more. A migration barrier leaves out the cost of forming the defect. Antisites weren't sought beside a guest, while one of the host's own defects stands for any small group that was found with that atom less or more. Guests weren't tried inside the liner or cap. This sort missed its lab check, of activation energies along wires' interfaces. Differences between liners or caps were off by 0.39 eV, or 128% of their measured size. Real liners and caps are often amorphous, and ours are crystals. "], "members": [{"member": "the Si vacancy", "note": "At the interface its lowest form is Co on Si and an empty site of Co, which in r²SCAN+rVV10 is 0.04 eV under the lowest listed one with no antisite. For the Si vacancy, at the interface: in r²SCAN+rVV10, the cell without the defect is magnetic, which may be an artefact. For the Si vacancy, at the interface: it probably lies lower just beyond the searched zone, so it may not stay at the interface. For the Si vacancy, at the interface: the final single point at its lowest form is magnetic, which lowers it by 1.06 eV in r²SCAN+rVV10, and it wasn't relaxed in that state. For the Si vacancy, at the interface: in RPBE+D4, the program warns that its dispersion energy at its highest point along [100] may not compare with other structures'. For the Si vacancy, at the interface: the final single point at its highest point along [100] is magnetic, which lowers it by 0.89 eV in r²SCAN+rVV10, and it wasn't relaxed in that state. For the Si vacancy, in the perfect crystal: the final single point at its lowest form is magnetic, which lowers it by 0.18 eV in r²SCAN+rVV10, and it wasn't relaxed in that state. For the Si vacancy, in the perfect crystal: the final single point at its highest point in any direction is magnetic, which lowers it by 0.15 eV in r²SCAN+rVV10, and it wasn't relaxed in that state. r²SCAN gives CoSi moments here that are probably that functional's error, and which have moved its values at such interfaces by up to about 30%. So the other methods are the better guide.", "r²SCAN+rVV10": -0.26, "rev-vdW-DF2": -0.31, "RPBE+D4": -0.78}, {"member": "the Co vacancy", "note": "For the Co vacancy, at the interface: in r²SCAN+rVV10, the cell without the defect is magnetic, which may be an artefact. For the Co vacancy, at the interface: the final single point at its lowest form is magnetic, which lowers it by 0.63 eV in r²SCAN+rVV10, and it wasn't relaxed in that state. For the Co vacancy, at the interface: in RPBE+D4, the program warns that its dispersion energy at its highest point along [100] may not compare with other structures'. For the Co vacancy, at the interface: the final single point at its highest point along [100] is magnetic, which lowers it by 0.61 eV in r²SCAN+rVV10, and it wasn't relaxed in that state. For the Co vacancy, in the perfect crystal: the final single point at its highest point in any direction may be in another electronic state than the one that was relaxed, or differ by its mesh. Its largest force is 0.53 eV/Å. r²SCAN gives CoSi moments here that are probably that functional's error, and which have moved its values at such interfaces by up to about 30%. So the other methods are the better guide.", "r²SCAN+rVV10": -0.37, "rev-vdW-DF2": -0.54, "RPBE+D4": -0.68}], "agreement": {"margin": 0.05, "all methods": {"on_each_member's_sign": {"agree": 2, "disagree": 0}, "on_each_pair's_order": {"agree": 0, "disagree": 1}}, "rev-vdW-DF2 against r²SCAN+rVV10": {"on_each_member's_sign": {"agree": 2, "disagree": 0}, "on_each_pair's_order": {"agree": 1, "disagree": 0}, "mean_difference": -0.11, "mean_absolute_difference_as_percent_of_the_mean_size": 34.9, "mean_absolute_difference_in_changes_between_members_as_percent_of_their_mean_size": 109.1}, "RPBE+D4 against r²SCAN+rVV10": {"on_each_member's_sign": {"agree": 2, "disagree": 0}, "on_each_pair's_order": {"agree": 0, "disagree": 1}, "mean_difference": -0.415, "mean_absolute_difference_as_percent_of_the_mean_size": 131.7, "mean_absolute_difference_in_changes_between_members_as_percent_of_their_mean_size": 190.9}}}, {"quantity": "migration barrier in the easiest direction less the perfect crystal's, in eV", "methods_and_checks": ["r²SCAN+rVV10 forms and saddles in the DFT code, from a learned potential's search, with the other methods as single points on those structures, scaled to their own lattices. They're at 0 K, with one defect in a small periodic cell. Each migration barrier counts from the lowest state in its own cell, so an interface that binds the mover can have a higher one than the crystal and still carry more. A migration barrier leaves out the cost of forming the defect. Antisites weren't sought beside a guest, while one of the host's own defects stands for any small group that was found with that atom less or more. Guests weren't tried inside the liner or cap. This sort missed its lab check, of activation energies along wires' interfaces. Differences between liners or caps were off by 0.39 eV, or 128% of their measured size. Real liners and caps are often amorphous, and ours are crystals."], "members": [{"member": "the Si vacancy", "note": "At the interface its lowest form is Co on Si and an empty site of Co, which in r²SCAN+rVV10 is 0.04 eV under the lowest listed one with no antisite. For the Si vacancy, at the interface: in r²SCAN+rVV10, the cell without the defect is magnetic, which may be an artefact. For the Si vacancy, at the interface: it probably lies lower just beyond the searched zone, so it may not stay at the interface. For the Si vacancy, at the interface: the final single point at its lowest form is magnetic, which lowers it by 1.06 eV in r²SCAN+rVV10, and it wasn't relaxed in that state. For the Si vacancy, at the interface: in RPBE+D4, the program warns that its dispersion energy at its highest point along [100] may not compare with other structures'. For the Si vacancy, at the interface: the final single point at its highest point along [100] is magnetic, which lowers it by 0.89 eV in r²SCAN+rVV10, and it wasn't relaxed in that state. For the Si vacancy, in the perfect crystal: the final single point at its lowest form is magnetic, which lowers it by 0.18 eV in r²SCAN+rVV10, and it wasn't relaxed in that state. For the Si vacancy, in the perfect crystal: the final single point at its highest point in any direction is magnetic, which lowers it by 0.15 eV in r²SCAN+rVV10, and it wasn't relaxed in that state. r²SCAN gives CoSi moments here that are probably that functional's error, and which have moved its values at such interfaces by up to about 30%. So the other methods are the better guide.", "r²SCAN+rVV10": 0.0, "rev-vdW-DF2": 0.05, "RPBE+D4": -0.02}, {"member": "the Co vacancy", "note": "For the Co vacancy, at the interface: in r²SCAN+rVV10, the cell without the defect is magnetic, which may be an artefact. For the Co vacancy, at the interface: the final single point at its lowest form is magnetic, which lowers it by 0.63 eV in r²SCAN+rVV10, and it wasn't relaxed in that state. For the Co vacancy, at the interface: in RPBE+D4, the program warns that its dispersion energy at its highest point along [100] may not compare with other structures'. For the Co vacancy, at the interface: the final single point at its highest point along [100] is magnetic, which lowers it by 0.61 eV in r²SCAN+rVV10, and it wasn't relaxed in that state. For the Co vacancy, in the perfect crystal: the final single point at its highest point in any direction may be in another electronic state than the one that was relaxed, or differ by its mesh. Its largest force is 0.53 eV/Å. r²SCAN gives CoSi moments here that are probably that functional's error, and which have moved its values at such interfaces by up to about 30%. So the other methods are the better guide.", "r²SCAN+rVV10": -1.58, "rev-vdW-DF2": -1.31, "RPBE+D4": -1.37}], "agreement": {"margin": 0.05, "all methods": {"on_each_member's_sign": {"agree": 1, "disagree": 0, "too_close_to_tell": 1}, "on_each_pair's_order": {"agree": 1, "disagree": 0}}, "rev-vdW-DF2 against r²SCAN+rVV10": {"on_each_member's_sign": {"agree": 1, "disagree": 0, "too_close_to_tell": 1}, "on_each_pair's_order": {"agree": 1, "disagree": 0}, "mean_difference": 0.16, "mean_absolute_difference_as_percent_of_the_mean_size": 20.3, "mean_absolute_difference_in_changes_between_members_as_percent_of_their_mean_size": 13.9}, "RPBE+D4 against r²SCAN+rVV10": {"on_each_member's_sign": {"agree": 1, "disagree": 0, "too_close_to_tell": 1}, "on_each_pair's_order": {"agree": 1, "disagree": 0}, "mean_difference": 0.095, "mean_absolute_difference_as_percent_of_the_mean_size": 14.6, "mean_absolute_difference_in_changes_between_members_as_percent_of_their_mean_size": 14.6}}}, {"quantity": "activation energy of that mover's dilute flux in the easiest direction less the perfect crystal's, in eV (with the segregation energy counted)", "methods_and_checks": ["r²SCAN+rVV10 forms and saddles in the DFT code, from a learned potential's search, with the other methods as single points on those structures, scaled to their own lattices. They're at 0 K, with one defect in a small periodic cell. Each migration barrier counts from the lowest state in its own cell, so an interface that binds the mover can have a higher one than the crystal and still carry more. A migration barrier leaves out the cost of forming the defect. Antisites weren't sought beside a guest, while one of the host's own defects stands for any small group that was found with that atom less or more. Guests weren't tried inside the liner or cap. This sort missed its lab check, of activation energies along wires' interfaces. Differences between liners or caps were off by 0.39 eV, or 128% of their measured size. Real liners and caps are often amorphous, and ours are crystals. "], "members": [{"member": "the Si vacancy", "note": "At the interface its lowest form is Co on Si and an empty site of Co, which in r²SCAN+rVV10 is 0.04 eV under the lowest listed one with no antisite. For the Si vacancy, at the interface: in r²SCAN+rVV10, the cell without the defect is magnetic, which may be an artefact. For the Si vacancy, at the interface: it probably lies lower just beyond the searched zone, so it may not stay at the interface. For the Si vacancy, at the interface: the final single point at its lowest form is magnetic, which lowers it by 1.06 eV in r²SCAN+rVV10, and it wasn't relaxed in that state. For the Si vacancy, at the interface: in RPBE+D4, the program warns that its dispersion energy at its highest point along [100] may not compare with other structures'. For the Si vacancy, at the interface: the final single point at its highest point along [100] is magnetic, which lowers it by 0.89 eV in r²SCAN+rVV10, and it wasn't relaxed in that state. For the Si vacancy, in the perfect crystal: the final single point at its lowest form is magnetic, which lowers it by 0.18 eV in r²SCAN+rVV10, and it wasn't relaxed in that state. For the Si vacancy, in the perfect crystal: the final single point at its highest point in any direction is magnetic, which lowers it by 0.15 eV in r²SCAN+rVV10, and it wasn't relaxed in that state. r²SCAN gives CoSi moments here that are probably that functional's error, and which have moved its values at such interfaces by up to about 30%. So the other methods are the better guide.", "r²SCAN+rVV10": -0.26, "rev-vdW-DF2": -0.25, "RPBE+D4": -0.8}, {"member": "the Co vacancy", "note": "For the Co vacancy, at the interface: in r²SCAN+rVV10, the cell without the defect is magnetic, which may be an artefact. For the Co vacancy, at the interface: the final single point at its lowest form is magnetic, which lowers it by 0.63 eV in r²SCAN+rVV10, and it wasn't relaxed in that state. For the Co vacancy, at the interface: in RPBE+D4, the program warns that its dispersion energy at its highest point along [100] may not compare with other structures'. For the Co vacancy, at the interface: the final single point at its highest point along [100] is magnetic, which lowers it by 0.61 eV in r²SCAN+rVV10, and it wasn't relaxed in that state. For the Co vacancy, in the perfect crystal: the final single point at its highest point in any direction may be in another electronic state than the one that was relaxed, or differ by its mesh. Its largest force is 0.53 eV/Å. r²SCAN gives CoSi moments here that are probably that functional's error, and which have moved its values at such interfaces by up to about 30%. So the other methods are the better guide.", "r²SCAN+rVV10": -1.95, "rev-vdW-DF2": -1.85, "RPBE+D4": -2.05}], "agreement": {"margin": 0.05, "all methods": {"on_each_member's_sign": {"agree": 2, "disagree": 0}, "on_each_pair's_order": {"agree": 1, "disagree": 0}}, "rev-vdW-DF2 against r²SCAN+rVV10": {"on_each_member's_sign": {"agree": 2, "disagree": 0}, "on_each_pair's_order": {"agree": 1, "disagree": 0}, "mean_difference": 0.055, "mean_absolute_difference_as_percent_of_the_mean_size": 5.0, "mean_absolute_difference_in_changes_between_members_as_percent_of_their_mean_size": 5.3}, "RPBE+D4 against r²SCAN+rVV10": {"on_each_member's_sign": {"agree": 2, "disagree": 0}, "on_each_pair's_order": {"agree": 1, "disagree": 0}, "mean_difference": -0.32, "mean_absolute_difference_as_percent_of_the_mean_size": 29.0, "mean_absolute_difference_in_changes_between_members_as_percent_of_their_mean_size": 26.0}}}]}